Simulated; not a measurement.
{"formula": "Ti3Nb3Ge4", "space_group": "Amm2", "property": "plasma frequency and Fermi velocity", "method": {"name": "r²SCAN", "program": "The DFT code and BoltzTraP2 26.3.1", "known_error": "In our tests on 28 metals, its plasma frequencies missed the measured ones by 13% in the median and were mostly too high, most of all in the magnets Fe and FeSn, at 1.7 and 2.6 times the measured."}, "notes": ["BoltzTraP2 interpolated the bands from 1443 irreducible k-points. The sums over the Fermi surface are at 300 K, without spin–orbit coupling. The plasma frequency is Drude's, unscreened. All electrons are taken to have one mean free path λ, which isn't calculated. Correlations that make electrons heavier are left out."], "structure": {"cell": {"a": 3.511, "b": 9.609, "c": 9.666}, "sites": [["Ti", "2a", 0, 0, 0], ["Ti", "4d", 0, 0.1701, 0.3301], ["Nb", "2a", 0, 0, 0.6593], ["Nb", "4e", 0.5, 0.2493, 0.581], ["Ge", "2b", 0.5, 0, 0.1978], ["Ge", "2b", 0.5, 0, 0.4567], ["Ge", "4e", 0.5, 0.1325, 0.8333]], "relaxed_in": "r²SCAN", "starting_structure": "a guess, made by putting other elements into another crystal's structure, and relaxing or resizing it with learned potentials"}, "values": {"plasma_frequency_eV": 2.83, "rms_fermi_velocity_1e5_m_per_s": 3.63, "resistivity_times_mean_free_path_1e-16_ohm_m2": 24.6, "lowest_plasma_frequency_eV": 2.65, "highest_plasma_frequency_eV": 3.0, "resistivity_times_mean_free_path_along_best_axis_1e-16_ohm_m2": 20.9, "resistivity_times_mean_free_path_along_worst_axis_1e-16_ohm_m2": 28.2}, "ground_state": {"method": "r²SCAN", "program": "dft", "energy_above_hull_meV_per_atom": 22, "magnetic_order": "none"}, "notes_on_the_results": {"notes": ["The plasma frequency is 3.00 eV along a, 2.83 along b and 2.65 along c, with a root mean square of 2.83. On their own k-mesh, these sums have 0.38 states per eV and atom at the Fermi level.", "The resistivity times λ is 20.9 × 10⁻¹⁶ Ω m² along a, 25.7 along b and 28.2 along c, with a harmonic mean of 24.6."]}, "run_times": {"this_property": ["r²SCAN single point with band energies (10 atoms, 256 k-points, bands at 84 k-points): 34 s on 4 vCPUs (AMD EPYC).", "r²SCAN single point with band energies, 6 runs (10 atoms, 256 k-points): from 16 s (bands at 217 k-points) to 52 s (bands at 1,443 k-points) on 16 vCPUs (AMD EPYC), summing to 2.8 min.", "BoltzTraP2, band interpolation and Boltzmann transport, 4 runs (10 atoms): from 3 s (7 bands, 84 irreducible k-points) to 10 s (9 bands, 1,443 irreducible k-points) on 4 vCPUs (Intel Xeon), summing to 19 s.", "Together these used 49 vCPU-minutes."]}}